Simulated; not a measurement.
{"material": "Pm-3m ScAl₃(100) on P4/nmm PrSF(001)", "family": "metals on semiconductors and insulators", "design": {"substrate": "PrSF", "film": "ScAl3", "fit": 1}, "method": "One abrupt interface between two stoichiometric slabs in vacuum, at 0 K, with the film strained to the substrate. Indices are on the axes of each space group's standard setting. Each crystal was relaxed beforehand in r²SCAN+rVV10 in VASP. The learned potential PET-MAD ranked its faces and endings, and with D3 chose the arrangement, and but for magnetic metals and some other magnets set the film's thinning and inner displacements and each slab's far face, which DFT holds as they are. r²SCAN+rVV10 in our DFT code (PAW, 480 eV, dipole correction) relaxed up to 6 Å on each side of the interface, and the same atoms of each slab alone, for up to three pairs of endings. The values are those of the pair with the highest work of separation less the cost of its two cuts, which is the potential's less what the bare slabs gain in DFT. Band edges are those of the unstrained bulk crystals in HSE06, plus any spin–orbit shift from r²SCAN in VASP, lined up by the atoms' potentials in each slab's middle, and followed to the interface along any field there.", "check_against_measurements": {"summary": "The barriers were compared with published measurements on 249 pairs, whatever face was measured and with a pair's two barriers related by its measured gap, and were 0.45 eV off for electrons and 0.53 for holes (root mean square), with the largest misses on wide gaps. Their differences between two substrates under one metal beat predicting none, though for electrons only narrowly without the gaps of over 5 eV, but those between two metals on one substrate didn't: they were 0.44 eV off against 0.38, though 70% of those measured at 0.2 eV or more had the right sign. The works were compared with those of 62 pairs, mostly from liquid drops on ceramics or glass and then raised by 28% (the median by which the solid metals' calculated surface energies exceed their liquids' measured surface tensions), and were 0.76 J/m² too high on average, most of all on nitrides, SiC and diamond, and their differences were worse than predicting none (1.04 against 0.54 J/m²). The dipole is unchecked. Where two metals' barriers were calculated to differ by 0.65 eV or more, the measured difference was typically a third of that, so a ranking of metals is the calculation's, and may not hold in real contacts. The 25 electron barriers that were calculated at 0.6 eV or less, with 1.5 eV or more for holes, were 0.5 eV too low on average. About a fifth of the library was added after this comparison: most of its magnets, ordered alloys and semimetals, every crystal of over 24 atoms, and those with Pr, Nd or a noble gas. Eleven electron barriers with those metals, seven of them Cr's, were then 0.77 eV off, or 0.43 without Cr on BN, which was 2.2 eV too low. Three more were stopped unfinished.", "properties": {"electron barrier": {"bar": "missed, with an error in a change of substrate of 0.63 eV, against a bar of 0.40 and 1.31 for predicting no change", "least_change_taken_as_resolved": "0.65 eV"}, "hole barrier": {"bar": "missed, with an error in a change of substrate of 0.80 eV, against a bar of 0.40 and 1.71 for predicting no change", "least_change_taken_as_resolved": "0.8 eV"}}, "failed": {"a barrier's change between two metals on one substrate": "an error of 0.44 eV, against a bar of 0.40 and 0.38 for predicting no change", "work of separation": "an error in a change of 1.04 J/m², against a bar of 0.45 and 0.54 for predicting no change"}}, "known_limit": "Against measurements of liquid metals on crystals with a gap, this method's works of separation did worse than predicting no change. They are those of ideal, clean faces, and can be many times the measured ones, above all on diamond, SiC and nitrides.", "warnings": ["The 4f electrons of Pr are held in the core, as for a trivalent atom, by pslibrary's PAW files with an added f projector that was set by agreement with VASP.", "In real PrSF, 4f levels can lie inside this gap, which may then be narrower, and neither code has them.", "Nothing tests how far the two crystals would react in time, or whether this interface could be grown. Other faces, endings or oxygen contents can give very different values."], "caution": "Some of these results are doubtful; see the notes after them.", "substrate": {"formula": "PrSF", "space_group": "P4/nmm", "lattice_lengths_A": [3.972, 3.972, 6.928], "face": "(001)", "cells_in_the_ending": 1, "outer_planes_before_relaxing": "S, Pr at 0.8 Å, F₂ at 2.4 Å", "on_the_relaxed_bare_face": "each element's outermost atom lies at a depth of 0.0 Å for S, 0.9 Å for Pr and 2.5 Å for F", "hse06_gap_eV": 2.08, "r2scan_rvv10_gap_without_spin_orbit_coupling_eV": 1.63, "spin_orbit_coupling_included": true, "bare_ionisation_energy_eV": 6.92, "bare_electron_affinity_eV": 4.84}, "film": {"formula": "ScAl3", "space_group": "Pm-3m", "lattice_lengths_A": [4.079, 4.079, 4.079], "face": "(100)", "cells_in_the_ending": 1, "outer_planes_before_relaxing": "ScAl, Al₂ at 2.0 Å", "on_the_relaxed_bare_face": "each element's outermost atom lies at a depth of 0.0 Å for Sc and 0.1 Å for Al", "note": "The lattice lengths are the unstrained crystal's, and the bare levels the strained film's.", "bare_work_function_eV": 3.61}, "fit": "1 cell of ScAl₃(100) on 1 of PrSF(001), with [001] along [100], in 15.8 Å² and 30 atoms; the film is strained by −2.6% and −2.6% in the plane and +1.8% along its normal", "values": {"electron_barrier_eV": -0.02, "hole_barrier_eV": 2.1, "work_of_separation_J_per_m2": 1.67, "shortest_distance_across_A": 2.51, "interface_dipole_eV": -1.22}, "standard_errors": {"electron_barrier_eV": 0.2, "hole_barrier_eV": 0.2, "interface_dipole_eV": 0.2}, "definitions": {"electron_barrier_eV": "The substrate's conduction edge less the Fermi level.", "hole_barrier_eV": "The Fermi level less the substrate's valence edge.", "work_of_separation_J_per_m2": "The energy to part the interface into two relaxed slabs, with the film still strained.", "shortest_distance_across_A": "The shortest distance between an atom of the substrate and one of the film.", "interface_dipole_eV": "How far joining raises the film's levels against the substrate's, from where a common vacuum level puts them.", "standard_errors": "Rough allowances for tied endings, a field in a slab, charge in r²SCAN's bands or a semimetal's gap on the k-mesh. They aren't statistical, and leave out the method's own error."}, "search": ["the learned potential PET-MAD, with D3's dispersion, relaxed 32 placings of 2 pairs of endings, and has a work of separation of 1.54 J/m² for this one", "PrSF ends, before relaxing and in one cell of its face, in S, Pr at 0.8 Å, F₂ at 2.4 Å", "ScAl₃ ends, before relaxing and in one cell of its face, in ScAl, Al₂ at 2.0 Å", "the potential has no spin, and was given La in place of Pr"], "other_endings": ["in the same DFT with ScAl₃ ending in Al₂, ScAl at 2.0 Å, which ranks 0.67 J/m² behind: electron barrier −0.11 eV, hole barrier 2.19 eV, dipole −0.43 eV and work of separation 1.04 J/m², with a bare work function of 4.30 eV for ScAl₃ and Al–S nearest across (its joined cell's furthest atom, of Al, moved 0.11 Å; less sure, for charge in r²SCAN's own bands and a negative barrier)"], "bonding": "shortest distance across 2.51 Å (Sc–S, the film's atom first); contacts within 1.17 times their covalent radii and 0.7 Å of both atoms' shortest: Sc–S 6.3 per nm² at 2.51 Å, Al–Pr 6.3 per nm² at 3.59 Å", "structure": {"cell_A": [[3.972, 0.0, 0.0], [0.0, 3.972, 0.0], [0.0, 0.0, 46.08]], "symbols": "S Pr F F Pr S S Pr F F Pr S S Pr F F Pr S Al Al Sc Al Al Al Sc Al Al Al Sc Al", "substrate_atoms": 18, "positions_from_the_learned_potential_A": [[1.99, 3.97, 6.99], [0.01, 1.98, 7.92], [0.01, 3.97, 9.57], [1.99, 1.98, 9.56], [1.99, 3.97, 11.19], [0.0, 1.99, 12.06], [1.99, 0.0, 14.13], [0.0, 1.99, 14.98], [0.0, 0.0, 16.56], [1.99, 1.99, 16.56], [1.99, 0.0, 18.14], [0.0, 1.99, 18.99], [1.99, 0.0, 21.06], [0.0, 1.98, 21.88], [0.0, 3.96, 23.58], [1.99, 1.98, 23.58], [1.99, 3.97, 25.16], [0.0, 1.98, 26.02], [1.98, 1.98, 39.09], [3.96, 3.96, 39.09], [3.96, 1.98, 36.93], [1.98, 3.96, 37.0], [1.98, 1.98, 34.88], [3.96, 3.96, 34.88], [3.97, 1.98, 32.81], [1.98, 3.96, 32.83], [1.98, 1.98, 30.71], [3.96, 3.96, 30.71], [3.97, 1.98, 28.54], [1.98, 3.96, 28.83]], "relaxed_positions_A": [[1.99, 3.97, 6.99], [0.01, 1.98, 7.92], [0.01, 3.97, 9.57], [1.99, 1.98, 9.56], [1.99, 3.97, 11.19], [0.0, 1.99, 12.06], [1.99, 0.0, 14.13], [0.0, 1.99, 14.98], [0.0, 0.0, 16.56], [1.99, 1.99, 16.56], [1.99, 0.0, 18.14], [0.0, 1.99, 18.99], [1.99, 0.0, 21.06], [-0.0, 1.99, 21.91], [0.0, 3.97, 23.52], [1.98, 1.98, 23.52], [1.99, 3.97, 25.12], [0.0, 1.98, 25.92], [1.98, 1.98, 39.0], [3.97, 3.97, 39.0], [3.97, 1.98, 36.85], [1.98, 3.97, 36.92], [1.98, 1.98, 34.8], [3.97, 3.97, 34.8], [3.97, 1.98, 32.71], [1.98, 3.97, 32.72], [1.98, 1.98, 30.61], [3.97, 3.97, 30.61], [3.97, 1.98, 28.43], [1.98, 3.97, 28.71]], "largest_force_eV_per_A": 0.034}, "notes_on_the_results": {"warnings": ["The Fermi level has reached r²SCAN's own conduction band, whose carriers hold it back, so the barriers are less sure. The edges are read just behind the relaxed atoms.", "A negative barrier's size isn't reliable, since the edges were corrected after the charge had settled, and the k-mesh misses the band's extremum. It means that there is little or no barrier, and that the other is about the gap."]}, "run_times": ["structure search with the learned potential PET-MAD and D3 (30 atoms): 109 s on 16 vCPUs (Intel Xeon).", "r²SCAN+rVV10 potentials and edges of a bulk crystal in our DFT code (6 atoms): 6 s on 16 vCPUs (Intel Xeon).", "HSE06 band edges of a bulk crystal in our DFT code (6 atoms): 21 s on 16 vCPUs (Intel Xeon).", "r²SCAN+rVV10 relaxation of a slab in our DFT code, 5 runs (12 to 30 atoms): 22 to 83 s each on 16 vCPUs (AMD EPYC, Intel Xeon).", "r²SCAN+rVV10 single point of a slab in our DFT code, 5 runs (12 to 30 atoms): 11 to 81 s each on 16 vCPUs (AMD EPYC, Intel Xeon)."]}